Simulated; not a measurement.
{"property": "ideal tensile strength", "host": "BaSnO3", "host_structure": "cubic perovskite", "load": "tension along [1 1 0]", "series": ["Ideal strengths of cubic perovskite BaSnO3", "The ideal strength of cubic perovskite crystals in tension along [1 1 0]"], "definition": "The crystal is stretched along [1 1 0], which is z, with its atoms and the other five stresses relaxed. The x axis is along [0 0 1]. The ideal strength is the first peak of the true stress against the engineering strain, along a path that keeps the cell's periodicity and the symmetry that the load leaves. It is an upper bound for a crystal with no defects, and real ones usually fail far below it.", "method": "r²SCAN, PBEsol and RPBE each relaxed the crystal and followed its own path, in VASP 6.6.1 (a patched build), in a cell of 5 atoms with 256 k-points and Gaussian smearing of 0.07 eV. All values are from plane waves to 600 eV and the PAW datasets Ba_sv_GW, Sn_d_GW and O_GW_new. Stresses were corrected for the basis's Pulay stress. An optimiser of ours relaxed whatever the load's symmetry leaves free, until what was left should change the stress by about 1% or 0.02 GPa, though a point, even the peak, can be some 6% high where the crystal is about to give way. The highest point was then nudged, within that symmetry, and relaxed again more tightly. A fall of under 2% or 0.03 GPa isn't counted as a peak. The peak is the highest calculated point, so its strain can be off by half a step, and its stress can be about 2% low. HSE06 is a single point at r²SCAN's peak, on 54 k-points. Its stress is the slope of its energy along that path, with r²SCAN's change to the finer mesh added, so it only estimates its own peak. The runs had no spin. r²SCAN's path was tested near its highest stress, and further back if it was unstable there. The test took the phonons by finite displacements (Phonopy), at the 4 wavevectors of a supercell of 20 atoms with 27 k-points, and long waves in every direction from the elastic constants under that stress. It misses instabilities at other wavevectors, and any that has healed by that strain. Wavevectors are in the conventional cell's reciprocal vectors. A long wave's stiffness isn't given where a phonon at Γ is imaginary. Gaps are those on the k-mesh. There is no spin–orbit coupling, zero-point motion or temperature.", "known_errors": "On the cases calculated so far, the main method missed its check against published measurements, most of them taken from abstracts or at second hand: the limit in tension should be at least the strength of the best whiskers, nanowires and sheets, and was 2.4 times that at the median of 31 axes. But it was over 10% below in 5, mostly fcc metals along [1 1 0], whose measurements are themselves doubtful. Over all, the order was right in 84% of the pairs whose measurements differ by over 30%. In a sample of cases, a finer k-mesh with less smearing moved most peaks by under 1%, but several metals' by up to 7%. Where a curve pauses, the mesh can also decide whether that pause counts as the first peak, and so change the value severalfold. Single points in a second code, our DFT code, on the same structures gave most peak stresses within 2%, and all over 1 GPa within 6%. Where PBEsol's peak was estimated in the same way as HSE06's, as a test, it missed that functional's own by 1% at the median, but by over 10% in a few cases.", "doubts": ["Some of these results are doubtful; see the notes after them."], "peak_stress_GPa": {"r2SCAN": 40.4, "PBEsol": 37.1, "RPBE": 30.0, "HSE06": 44.7}, "agreement": "The methods span 14.7 GPa, or 39% of their mean size.", "strain_at_the_peak_percent": {"r2SCAN": 35.0, "PBEsol": 32.5, "RPBE": 32.5}, "how_the_path_ends": {"r2SCAN, PBEsol and RPBE": "The stress passes through a smooth peak."}, "earlier_instability": "In r²SCAN the path becomes unstable at about 10.5% strain and 21.6 GPa, which is 53% of its highest stress, by a soft phonon at q = (0.5, 0.5, 0). Beyond that the crystal would leave this path. It may fail there, or turn into a less symmetric form that carries more, which wasn't followed.", "peak_stress_over_modulus_under_this_load_r2SCAN": 0.159, "unstrained_crystal": {"space_group": "Pm-3m (221)", "conventional_cell_to_which_the_indices_refer": {"r2SCAN": {"a_ang": 4.133}, "PBEsol": {"a_ang": 4.122}, "RPBE": {"a_ang": 4.216}}, "modulus_under_this_load_from_the_elastic_constants_r2SCAN_GPa": 255, "the_same_from_a_parabola_through_the_path's_first_three_points_r2SCAN_GPa": 254, "structure_r2SCAN": {"cell_ang": [[0.0, 2.922, 2.922], [0.0, -2.922, 2.922], [4.133, 0.0, 0.0]], "atoms_ang": ["Ba 0.000 0.000 0.000", "Sn 2.067 0.000 2.922", "O 0.000 0.000 2.922", "O 2.067 -1.461 1.461", "O 2.067 1.461 1.461"]}}, "path_r2SCAN": {"columns": ["strain_percent", "stress_GPa", "energy_meV_per_atom", "volume_change_percent", "strain_along_x_percent", "strain_along_y_percent", "the_Ba–O_bond_that_stretches_most_ang", "gap_eV"], "rows": ["0.0 | 0.0 | 0.0 | 0.0 | 0.0 | 0.0 | 2.922 | 1.52", "1.0 | 2.49 | 1.1 | 0.5 | -0.2 | -0.2 | 2.952 | 1.43", "2.5 | 6.05 | 6.7 | 1.4 | -0.6 | -0.5 | 2.996 | 1.3", "5.0 | 11.5 | 25.8 | 2.9 | -1.1 | -0.9 | 3.069 | 1.06", "7.5 | 16.5 | 55.9 | 4.5 | -1.6 | -1.2 | 3.142 | 0.78", "10.0 | 20.9 | 95.8 | 6.1 | -2.1 | -1.5 | 3.215 | 0.47", "12.5 | 24.8 | 144.3 | 7.9 | -2.5 | -1.6 | 3.288 | 0.14", "15.0 | 28.0 | 200.0 | 9.9 | -2.8 | -1.7 | 3.361 | 0.0", "17.5 | 31.1 | 262.2 | 11.9 | -3.1 | -1.7 | 3.434 | 0.0", "20.0 | 33.7 | 330.1 | 13.9 | -3.4 | -1.7 | 3.507 | 0.0", "22.5 | 35.7 | 402.8 | 16.2 | -3.5 | -1.7 | 3.58 | 0.0", "25.0 | 37.0 | 478.8 | 18.5 | -3.6 | -1.6 | 3.653 | 0.0", "27.5 | 38.1 | 557.4 | 20.8 | -3.5 | -1.8 | 3.726 | 0.0", "30.0 | 39.1 | 638.0 | 23.2 | -3.5 | -1.8 | 3.799 | 0.0", "32.5 | 40.0 | 720.7 | 25.7 | -3.5 | -1.8 | 3.872 | 0.0", "35.0 | 40.4 | 804.9 | 28.2 | -3.4 | -1.7 | 3.945 | 0.0", "37.5 | 40.3 | 889.5 | 30.8 | -3.3 | -1.6 | 4.018 | 0.0", "40.0 | 39.6 | 973.3 | 33.4 | -2.9 | -1.8 | 4.091 | 0.0"]}, "tests_of_stability_r2SCAN": {"columns": ["strain_percent", "lowest_phonon", "stiffness_of_the_softest_long_wave_GPa"], "rows": ["7.5 | 1.83 THz at q = (0.5, 0.5, 0) | 60.8", "10.0 | 1.06 THz at q = (0, 0.5, 0.5) | 48.3", "12.5 | 2.62i THz at q = (0.5, 0.5, 0) | –", "20.0 | 6.32i THz at q = (0.5, 0.5, 0) | –", "30.0 | 10.16i THz at q = (0.5, 0.5, 0) | –"]}, "path_PBEsol_strain_percent_and_stress_GPa": "0.0 -0.01; 1.0 2.32; 2.5 5.66; 5.0 10.8; 7.5 15.4; 10.0 19.4; 12.5 23.1; 15.0 26.4; 17.5 29.2; 20.0 31.2; 22.5 32.9; 25.0 34.3; 27.5 35.6; 30.0 36.8; 32.5 37.1; 35.0 37.1; 37.5 36.4; 40.0 36.3", "path_RPBE_strain_percent_and_stress_GPa": "0.0 0.01; 1.0 1.98; 2.5 4.75; 5.0 9.04; 7.5 12.9; 10.0 16.4; 12.5 19.4; 15.0 22.0; 17.5 23.9; 20.0 25.5; 22.5 26.9; 25.0 28.2; 27.5 29.3; 30.0 29.8; 32.5 30.0; 35.0 29.6; 37.5 29.3", "at_the_highest_stress_r2SCAN": {"space_group": "Cmmm (65)", "stresses_xx_yy_zz_yz_xz_xy_GPa_tension_positive": [-0.07, -0.07, 40.4, 0.0, 0.0, 0.0], "bonds_in_the_cell_with_their_lengths_unstrained_and_here_ang": ["2 Ba–O: 2.92 to 3.95", "4 Sn–O: 2.07 to 2.44", "8 Ba–O: 2.92 to 3.15", "2 Ba–O: 2.92 to 2.87", "2 Sn–O: 2.07 to 2.00"], "structure": {"cell_ang": [[0.0, 2.874, 3.945], [0.0, -2.874, 3.945], [3.991, 0.0, 0.0]], "atoms_ang": ["Ba 0.000 0.000 0.000", "Sn 1.996 0.000 3.945", "O 0.000 0.000 3.945", "O 1.996 -1.437 1.973", "O 1.996 1.437 1.973"]}}, "gaps_there_on_HSE06's_mesh_eV": {"HSE06": 0.0, "r2SCAN": 0.0}, "notes_on_the_results": {"doubts": ["At the highest stress, r²SCAN has a state with moments of up to 0.1 μB that is 1.7 meV an atom lower. On the same structure its stress is about 39.7 GPa, against 40.4 without spin."]}, "run_times": ["r²SCAN relaxation of the crystal, in VASP (5 atoms): 155 s on 16 vCPUs (Intel Xeon).", "r²SCAN relaxations along the path, in VASP (5 atoms): 947 s on 16 vCPUs (AMD EPYC).", "r²SCAN single point at the peak, and a trial of moments, in VASP (5 atoms): 138 s on 16 vCPUs (AMD EPYC).", "HSE06 single point at the peak, in VASP (5 atoms): 883 s on 32 vCPUs (AMD EPYC).", "r²SCAN single point at the peak, in VASP (5 atoms): 29 s on 16 vCPUs (Intel Xeon).", "r²SCAN phonons and stiffness of the unstrained crystal, in VASP (20 atoms): 426 s on 32 vCPUs (AMD EPYC).", "r²SCAN phonons and stiffness of the strained crystal, in VASP, 5 runs (20 atoms): 655 to 1,144 s each on 32 vCPUs (AMD EPYC, Intel Xeon).", "PBEsol relaxation of the crystal, in VASP (5 atoms): 21 s on 16 vCPUs (AMD EPYC).", "PBEsol relaxations along the path, in VASP (5 atoms): 297 s on 16 vCPUs (Intel Xeon).", "RPBE relaxation of the crystal, in VASP (5 atoms): 50 s on 16 vCPUs (AMD EPYC).", "RPBE relaxations along the path, in VASP (5 atoms): 334 s on 16 vCPUs (Intel Xeon)."]}